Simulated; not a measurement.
{"formula": "Ba3WP4", "space_group": "Pbca", "property": "effective masses", "method": {"name": "r²SCAN+rVV10 without spin–orbit coupling or phonons, as the bare bands' conductivity masses, averaged over each edge's carriers at 300 K", "program": "The DFT code and BoltzTraP2 26.3.1", "known_error": "In our tests against HSE06 with spin–orbit coupling, r²SCAN's mean masses were 8% off for the electrons of 12 semiconductors and 13% off for the holes of nine, which were mostly too light."}, "notes": ["A carrier's mass is the harmonic mean over directions.", "The distance to the next band is the least at one k-point, among the states within 0.1 eV of the edge.", "Coordinates of k are in the reciprocal axes of the conventional cell."], "caution": "The crystal's structure or ground state is in some doubt; see the notes after the results.", "values": {"electron_mass_mₑ": 1.8, "electron_masses_by_direction_mₑ": {"along a": 0.97, "along b": 2.7, "along c": 3.1}, "electron_density_of_states_mass_mₑ": 2.6, "effective_density_of_conduction_states_at_300_K_per_cm3": 1e+20, "conduction_bottom_at": "near k = (0, 0, 0.22)", "distance_to_the_next_conduction_band_eV": 0.0, "hole_mass_mₑ": 1.9, "hole_masses_by_direction_mₑ": {"along b": 1.4, "along c": 2.3, "along a": 2.5}, "hole_density_of_states_mass_mₑ": 1.9, "effective_density_of_valence_states_at_300_K_per_cm3": 6.6e+19, "valence_top_at": "Γ", "distance_to_the_next_valence_band_eV": 0.0}, "structure": {"cell": {"a": 11.834, "b": 13.58, "c": 12.732}, "sites": [["Ba", "8c", 0.0229, 0.1093, 0.1401], ["Ba", "8c", 0.1349, 0.6562, 0.0206], ["Ba", "8c", 0.1973, 0.102, 0.7185], ["W", "8c", 0.1906, 0.1051, 0.3999], ["P", "8c", 0.054, 0.5047, 0.8473], ["P", "8c", 0.1173, 0.2272, 0.4993], ["P", "8c", 0.1808, 0.5238, 0.5014], ["P", "8c", 0.2187, 0.6706, 0.2574]], "relaxed_in": "r²SCAN+rVV10", "starting_structure": "a guess, made by putting other elements into another crystal's structure, and relaxing or resizing it with learned potentials"}, "ground_state": {"method": "r²SCAN+rVV10", "program": "dft", "energy_above_hull_meV_per_atom": 0, "magnetic_order": "none"}, "notes_on_the_results": {"notes": ["The remaining notes are on the crystal's structure and ground state.", "At its size, the gap in r²SCAN+rVV10 is typically 20 to 40% too narrow, by our tests, and can be under half the real one."]}, "run_times": {"this_property": ["r²SCAN+rVV10 single point with band energies, 7 runs (64 atoms, 4 k-points): from 22 s (bands at 1 k-point) to 13 min (bands at 320 k-points) on 16 vCPUs, summing to 32 min.", "BoltzTraP2, band interpolation and Boltzmann transport (64 atoms, 21 bands, 374 irreducible k-points): 9 s on 4 vCPUs (Intel Xeon).", "Together these used 8.4 vCPU-hours."]}}